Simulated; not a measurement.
{"series": "Solutes and the host's own atoms diffusing along the Σ17 (410)[001] symmetric tilt boundary of Cu (fcc)", "what_changes": "the moving element", "about": "These values are gathered from the members' own records, and the series may have further members that aren't given here. A pair of members is compared in the methods that have both. The methods disagree on it if two put it in opposite orders, each by more than any stated margin, and it's otherwise too close to tell if one is within that margin. Signs are counted likewise. A percentage is null where the mean size is within the margin. Agreement between methods doesn't show that they're right.", "quantities": [{"quantity": "activation energy in the easiest direction, in eV", "methods_and_checks": [{"for": ["H", "C", "N", "O", "F", "Mg", "Al", "Si", "P", "S", "Cl", "Ti", "Ni", "Cu's own atoms", "Zn", "Zr", "Ru", "Pd", "Ag", "In", "Ta", "Bi"], "about": "r²SCAN forms and saddles in the DFT code, from a learned potential's search, with the other methods as single points on those structures, scaled to their own lattices. They're at 0 K, with one defect in a small periodic cell. Each activation energy counts from the lowest state in its own cell, so a boundary that binds the mover can have a higher one than the crystal and still carry more. H, B, C, N and O were made to travel only as interstitials. This sort missed its lab check, of activation energies in metals. Differences between guests in one metal were off by 0.41 eV, or 148% of their measured size. Differences between metals' self-diffusion were off by 0.50 eV, or 54% of their measured size. Most guests' measurements are of the triple product, which includes segregation, and were compared with the route's top over the guest in the perfect crystal. The median of three of our higher-energy boundaries stood for a polycrystal. Each was taken in its easiest direction, though a real polycrystal needs the harder ones too."}, {"for": ["Mn", "Co"], "about": "r²SCAN forms and saddles in the DFT code, from a learned potential's search, with the other methods as single points on those structures, scaled to their own lattices. They're at 0 K, with one defect in a small periodic cell. Each activation energy counts from the lowest state in its own cell, so a boundary that binds the mover can have a higher one than the crystal and still carry more. H, B, C, N and O were made to travel only as interstitials. This sort missed its lab check, of activation energies in metals. Differences between guests in one metal were off by 0.41 eV, or 148% of their measured size. Differences between metals' self-diffusion were off by 0.50 eV, or 54% of their measured size. Most guests' measurements are of the triple product, which includes segregation, and were compared with the route's top over the guest in the perfect crystal. The median of three of our higher-energy boundaries stood for a polycrystal. Each was taken in its easiest direction, though a real polycrystal needs the harder ones too."}], "members": [{"member": "H", "r²SCAN": 0.16, "PBEsol": 0.2, "RPBE": 0.15}, {"member": "C", "r²SCAN": 0.7, "PBEsol": 0.71, "RPBE": 0.63}, {"member": "N", "r²SCAN": 0.61, "PBEsol": 0.59, "RPBE": 0.48}, {"member": "O", "r²SCAN": 0.43, "PBEsol": 0.38, "RPBE": 0.33}, {"member": "F", "r²SCAN": 0.42, "PBEsol": 0.41, "RPBE": 0.39}, {"member": "Mg", "note": "For Mg as an interstitial, or on a site beside an interstitial Cu atom, at the boundary: in this narrow cell it can travel through its periodic image, by a closed row of displaced atoms or by leaving a part of itself behind, which is no lone defect's route. Such forms, and the hops whose proposed paths do so, were set aside. For Mg as an interstitial, or on a site beside an interstitial Cu atom, at the boundary: its highest hop along [001] moves 4 atoms at once, by 8.7 Å in all, in a cell only 9.1 Å wide, so its barrier may depend on that width.", "r²SCAN": 1.45, "PBEsol": 1.48, "RPBE": 1.27}, {"member": "Al"}, {"member": "Si", "r²SCAN": 0.55, "PBEsol": 0.52, "RPBE": 0.46}, {"member": "P", "r²SCAN": 0.61, "PBEsol": 0.56, "RPBE": 0.49}, {"member": "S", "r²SCAN": 0.61, "PBEsol": 0.64, "RPBE": 0.51}, {"member": "Cl", "note": "For Cl as an interstitial, or on a site beside an interstitial Cu atom, at the boundary: in this narrow cell it can travel through its periodic image, by a closed row of displaced atoms or by leaving a part of itself behind, which is no lone defect's route. Such forms, and the hops whose proposed paths do so, were set aside. For Cl as an interstitial, or on a site beside an interstitial Cu atom, at the boundary: its highest hop along [001] moves 4 atoms at once, by 7.2 Å in all, in a cell only 9.1 Å wide, so its barrier may depend on that width.", "r²SCAN": 1.24, "PBEsol": 1.16}, {"member": "Ti", "note": "For Ti as an interstitial, or on a site beside an interstitial Cu atom, at the boundary: in this narrow cell it can travel through its periodic image, by a closed row of displaced atoms or by leaving a part of itself behind, which is no lone defect's route. Such forms, and the hops whose proposed paths do so, were set aside. For Ti as an interstitial, or on a site beside an interstitial Cu atom, at the boundary: its highest hop along [001] moves 4 atoms at once, by 8.6 Å in all, in a cell only 9.1 Å wide, so its barrier may depend on that width.", "r²SCAN": 1.49, "PBEsol": 1.49, "RPBE": 1.28}, {"member": "Mn", "note": "For Mn as an interstitial, or on a site beside an interstitial Cu atom, at the boundary: its highest hop along [001] moves 5 atoms at once, by 7.5 Å in all, in a cell only 9.1 Å wide, so its barrier may depend on that width.", "r²SCAN": 1.3, "PBEsol": 1.11, "RPBE": 1.0}, {"member": "Co", "r²SCAN": 0.68, "PBEsol": 0.57, "RPBE": 0.46}, {"member": "Ni", "r²SCAN": 0.55, "PBEsol": 0.56, "RPBE": 0.49}, {"member": "Cu's own atoms", "note": "For the Cu interstitial, at the boundary: in this narrow cell it can travel through its periodic image, by a closed row of displaced atoms or by leaving a part of itself behind, which is no lone defect's route. Such forms, and the hops whose proposed paths do so, were set aside. ", "r²SCAN": 0.42, "PBEsol": 0.41, "RPBE": 0.37}, {"member": "Zn", "note": "For Zn as an interstitial, or on a site beside an interstitial Cu atom, at the boundary: in this narrow cell it can travel through its periodic image, by a closed row of displaced atoms or by leaving a part of itself behind, which is no lone defect's route. Such forms, and the hops whose proposed paths do so, were set aside. ", "r²SCAN": 0.66, "PBEsol": 0.67, "RPBE": 0.6}, {"member": "Zr", "note": "For Zr as an interstitial, or on a site beside an interstitial Cu atom, at the boundary: in this narrow cell it can travel through its periodic image, by a closed row of displaced atoms or by leaving a part of itself behind, which is no lone defect's route. Such forms, and the hops whose proposed paths do so, were set aside. For Zr as an interstitial, or on a site beside an interstitial Cu atom, at the boundary: its highest hop along [001] moves 4 atoms at once, by 8.8 Å in all, in a cell only 9.1 Å wide, so its barrier may depend on that width.", "r²SCAN": 1.69, "PBEsol": 1.72, "RPBE": 1.5}, {"member": "Ru", "note": "For Ru as an interstitial, or on a site beside an interstitial Cu atom, at the boundary: its highest hop along [001] moves 6 atoms at once, by 7.9 Å in all, in a cell only 9.1 Å wide, so its barrier may depend on that width.", "r²SCAN": 1.16, "PBEsol": 1.11, "RPBE": 0.84}, {"member": "Pd", "note": "For Pd in place of Cu, with one Cu vacancy, at the boundary: in this narrow cell it can travel through its periodic image, by a closed row of displaced atoms or by leaving a part of itself behind, which is no lone defect's route. Such forms, and the hops whose proposed paths do so, were set aside. ", "r²SCAN": 1.23, "PBEsol": 1.22, "RPBE": 1.0}, {"member": "Ag", "note": "For Ag as an interstitial, or on a site beside an interstitial Cu atom, at the boundary: its highest hop along [001] moves 4 atoms at once, by 8.5 Å in all, in a cell only 9.1 Å wide, so its barrier may depend on that width.", "r²SCAN": 1.39, "PBEsol": 1.45, "RPBE": 1.22}, {"member": "In", "note": "For In as an interstitial, or on a site beside an interstitial Cu atom, at the boundary: in this narrow cell it can travel through its periodic image, by a closed row of displaced atoms or by leaving a part of itself behind, which is no lone defect's route. Such forms, and the hops whose proposed paths do so, were set aside. For In as an interstitial, or on a site beside an interstitial Cu atom, at the boundary: its highest hop along [001] moves 4 atoms at once, by 8.7 Å in all, in a cell only 9.1 Å wide, so its barrier may depend on that width.", "r²SCAN": 1.42, "PBEsol": 1.47, "RPBE": 1.23}, {"member": "Ta", "note": "For Ta as an interstitial, or on a site beside an interstitial Cu atom, at the boundary: its highest hop along [001] moves 4 atoms at once, by 8.8 Å in all, in a cell only 9.1 Å wide, so its barrier may depend on that width.", "r²SCAN": 1.65, "PBEsol": 1.67, "RPBE": 1.41}, {"member": "Bi", "note": "For Bi as an interstitial, or on a site beside an interstitial Cu atom, at the boundary: in this narrow cell it can travel through its periodic image, by a closed row of displaced atoms or by leaving a part of itself behind, which is no lone defect's route. Such forms, and the hops whose proposed paths do so, were set aside. ", "r²SCAN": 1.42, "PBEsol": 1.46, "RPBE": 1.25}]}, {"quantity": "segregation energy of the lowest state, in eV (negative where it's bound)", "methods_and_checks": [{"for": ["H", "C", "N", "O", "F", "Mg", "Al", "Si", "P", "S", "Cl", "Ti", "Ni", "Zn", "Zr", "Ru", "Pd", "Ag", "In", "Ta", "Bi"], "about": "r²SCAN forms and saddles in the DFT code, from a learned potential's search, with the other methods as single points on those structures, scaled to their own lattices. They're at 0 K, with one defect in a small periodic cell. Each activation energy counts from the lowest state in its own cell, so a boundary that binds the mover can have a higher one than the crystal and still carry more. H, B, C, N and O were made to travel only as interstitials. This sort missed its lab check, of activation energies in metals. Differences between guests in one metal were off by 0.41 eV, or 148% of their measured size. Differences between metals' self-diffusion were off by 0.50 eV, or 54% of their measured size. Most guests' measurements are of the triple product, which includes segregation, and were compared with the route's top over the guest in the perfect crystal. The median of three of our higher-energy boundaries stood for a polycrystal. Each was taken in its easiest direction, though a real polycrystal needs the harder ones too."}, {"for": ["Mn", "Co"], "about": "r²SCAN forms and saddles in the DFT code, from a learned potential's search, with the other methods as single points on those structures, scaled to their own lattices. They're at 0 K, with one defect in a small periodic cell. Each activation energy counts from the lowest state in its own cell, so a boundary that binds the mover can have a higher one than the crystal and still carry more. H, B, C, N and O were made to travel only as interstitials. This sort missed its lab check, of activation energies in metals. Differences between guests in one metal were off by 0.41 eV, or 148% of their measured size. Differences between metals' self-diffusion were off by 0.50 eV, or 54% of their measured size. Most guests' measurements are of the triple product, which includes segregation, and were compared with the route's top over the guest in the perfect crystal. The median of three of our higher-energy boundaries stood for a polycrystal. Each was taken in its easiest direction, though a real polycrystal needs the harder ones too."}], "members": [{"member": "H", "r²SCAN": -0.27, "PBEsol": -0.26, "RPBE": -0.22}, {"member": "C", "r²SCAN": -1.0, "PBEsol": -0.97, "RPBE": -0.75}, {"member": "N", "r²SCAN": -1.07, "PBEsol": -1.02, "RPBE": -0.84}, {"member": "O", "r²SCAN": -1.31, "PBEsol": -1.28, "RPBE": -1.1}, {"member": "F", "r²SCAN": -1.17, "PBEsol": -1.08, "RPBE": -1.0}, {"member": "Mg", "note": "For Mg as an interstitial, or on a site beside an interstitial Cu atom, at the boundary: in this narrow cell it can travel through its periodic image, by a closed row of displaced atoms or by leaving a part of itself behind, which is no lone defect's route. Such forms, and the hops whose proposed paths do so, were set aside. For Mg as an interstitial, or on a site beside an interstitial Cu atom, at the boundary: its highest hop along [001] moves 4 atoms at once, by 8.7 Å in all, in a cell only 9.1 Å wide, so its barrier may depend on that width.", "r²SCAN": -0.99, "PBEsol": -1.03, "RPBE": -0.85}, {"member": "Al", "r²SCAN": -0.16, "PBEsol": -0.23, "RPBE": -0.06}, {"member": "Si", "r²SCAN": -0.33, "PBEsol": -0.33, "RPBE": -0.31}, {"member": "P", "r²SCAN": -0.79, "PBEsol": -0.72, "RPBE": -0.67}, {"member": "S", "r²SCAN": -1.04, "PBEsol": -0.94, "RPBE": -0.86}, {"member": "Cl", "note": "For Cl as an interstitial, or on a site beside an interstitial Cu atom, at the boundary: in this narrow cell it can travel through its periodic image, by a closed row of displaced atoms or by leaving a part of itself behind, which is no lone defect's route. Such forms, and the hops whose proposed paths do so, were set aside. For Cl as an interstitial, or on a site beside an interstitial Cu atom, at the boundary: its highest hop along [001] moves 4 atoms at once, by 7.2 Å in all, in a cell only 9.1 Å wide, so its barrier may depend on that width.", "r²SCAN": -1.62, "PBEsol": -1.35, "RPBE": -1.39}, {"member": "Ti", "note": "For Ti as an interstitial, or on a site beside an interstitial Cu atom, at the boundary: in this narrow cell it can travel through its periodic image, by a closed row of displaced atoms or by leaving a part of itself behind, which is no lone defect's route. Such forms, and the hops whose proposed paths do so, were set aside. For Ti as an interstitial, or on a site beside an interstitial Cu atom, at the boundary: its highest hop along [001] moves 4 atoms at once, by 8.6 Å in all, in a cell only 9.1 Å wide, so its barrier may depend on that width.", "r²SCAN": -0.83, "PBEsol": -0.81, "RPBE": -0.64}, {"member": "Mn", "note": "For Mn as an interstitial, or on a site beside an interstitial Cu atom, at the boundary: its highest hop along [001] moves 5 atoms at once, by 7.5 Å in all, in a cell only 9.1 Å wide, so its barrier may depend on that width.", "r²SCAN": -0.58, "PBEsol": -0.4, "RPBE": -0.38}, {"member": "Co", "r²SCAN": -0.12, "PBEsol": 0.0, "RPBE": -0.01}, {"member": "Ni", "r²SCAN": 0.0, "PBEsol": 0.0, "RPBE": 0.0}, {"member": "Zn", "note": "For Zn as an interstitial, or on a site beside an interstitial Cu atom, at the boundary: in this narrow cell it can travel through its periodic image, by a closed row of displaced atoms or by leaving a part of itself behind, which is no lone defect's route. Such forms, and the hops whose proposed paths do so, were set aside. ", "r²SCAN": -0.19, "PBEsol": -0.21, "RPBE": -0.18}, {"member": "Zr", "note": "For Zr as an interstitial, or on a site beside an interstitial Cu atom, at the boundary: in this narrow cell it can travel through its periodic image, by a closed row of displaced atoms or by leaving a part of itself behind, which is no lone defect's route. Such forms, and the hops whose proposed paths do so, were set aside. For Zr as an interstitial, or on a site beside an interstitial Cu atom, at the boundary: its highest hop along [001] moves 4 atoms at once, by 8.8 Å in all, in a cell only 9.1 Å wide, so its barrier may depend on that width.", "r²SCAN": -1.8, "PBEsol": -1.77, "RPBE": -1.45}, {"member": "Ru", "note": "For Ru as an interstitial, or on a site beside an interstitial Cu atom, at the boundary: its highest hop along [001] moves 6 atoms at once, by 7.9 Å in all, in a cell only 9.1 Å wide, so its barrier may depend on that width.", "r²SCAN": -0.29, "PBEsol": -0.21, "RPBE": -0.03}, {"member": "Pd", "note": "For Pd in place of Cu, with one Cu vacancy, at the boundary: in this narrow cell it can travel through its periodic image, by a closed row of displaced atoms or by leaving a part of itself behind, which is no lone defect's route. Such forms, and the hops whose proposed paths do so, were set aside. ", "r²SCAN": -0.51, "PBEsol": -0.49, "RPBE": -0.37}, {"member": "Ag", "note": "For Ag as an interstitial, or on a site beside an interstitial Cu atom, at the boundary: its highest hop along [001] moves 4 atoms at once, by 8.5 Å in all, in a cell only 9.1 Å wide, so its barrier may depend on that width.", "r²SCAN": -0.87, "PBEsol": -0.84}, {"member": "In", "note": "For In as an interstitial, or on a site beside an interstitial Cu atom, at the boundary: in this narrow cell it can travel through its periodic image, by a closed row of displaced atoms or by leaving a part of itself behind, which is no lone defect's route. Such forms, and the hops whose proposed paths do so, were set aside. For In as an interstitial, or on a site beside an interstitial Cu atom, at the boundary: its highest hop along [001] moves 4 atoms at once, by 8.7 Å in all, in a cell only 9.1 Å wide, so its barrier may depend on that width.", "r²SCAN": -1.13, "PBEsol": -1.16, "RPBE": -0.96}, {"member": "Ta", "note": "For Ta as an interstitial, or on a site beside an interstitial Cu atom, at the boundary: its highest hop along [001] moves 4 atoms at once, by 8.8 Å in all, in a cell only 9.1 Å wide, so its barrier may depend on that width.", "RPBE": -0.78}, {"member": "Bi", "note": "For Bi as an interstitial, or on a site beside an interstitial Cu atom, at the boundary: in this narrow cell it can travel through its periodic image, by a closed row of displaced atoms or by leaving a part of itself behind, which is no lone defect's route. Such forms, and the hops whose proposed paths do so, were set aside. ", "r²SCAN": -1.74, "PBEsol": -1.79, "RPBE": -1.52}]}, {"quantity": "activation energy in the easiest direction less the perfect crystal's, in eV", "methods_and_checks": [{"for": ["H", "C", "N", "O", "F", "Mg", "Al", "Si", "P", "S", "Cl", "Ti", "Ni", "Cu's own atoms", "Zn", "Zr", "Ru", "Pd", "Ag", "In", "Ta", "Bi"], "about": "r²SCAN forms and saddles in the DFT code, from a learned potential's search, with the other methods as single points on those structures, scaled to their own lattices. They're at 0 K, with one defect in a small periodic cell. Each activation energy counts from the lowest state in its own cell, so a boundary that binds the mover can have a higher one than the crystal and still carry more. H, B, C, N and O were made to travel only as interstitials. This sort missed its lab check, of activation energies in metals. Differences between guests in one metal were off by 0.41 eV, or 148% of their measured size. Differences between metals' self-diffusion were off by 0.50 eV, or 54% of their measured size. Most guests' measurements are of the triple product, which includes segregation, and were compared with the route's top over the guest in the perfect crystal. The median of three of our higher-energy boundaries stood for a polycrystal. Each was taken in its easiest direction, though a real polycrystal needs the harder ones too."}, {"for": ["Mn", "Co"], "about": "r²SCAN forms and saddles in the DFT code, from a learned potential's search, with the other methods as single points on those structures, scaled to their own lattices. They're at 0 K, with one defect in a small periodic cell. Each activation energy counts from the lowest state in its own cell, so a boundary that binds the mover can have a higher one than the crystal and still carry more. H, B, C, N and O were made to travel only as interstitials. This sort missed its lab check, of activation energies in metals. Differences between guests in one metal were off by 0.41 eV, or 148% of their measured size. Differences between metals' self-diffusion were off by 0.50 eV, or 54% of their measured size. Most guests' measurements are of the triple product, which includes segregation, and were compared with the route's top over the guest in the perfect crystal. The median of three of our higher-energy boundaries stood for a polycrystal. Each was taken in its easiest direction, though a real polycrystal needs the harder ones too."}], "members": [{"member": "H", "r²SCAN": -0.2, "PBEsol": -0.21, "RPBE": -0.16}, {"member": "C", "r²SCAN": -0.46, "PBEsol": -0.48, "RPBE": -0.43}, {"member": "N", "r²SCAN": -0.47, "PBEsol": -0.49, "RPBE": -0.38}, {"member": "O", "r²SCAN": -0.17, "PBEsol": -0.19, "RPBE": -0.14}, {"member": "F", "r²SCAN": -0.69, "PBEsol": -0.8, "RPBE": -0.65}, {"member": "Mg", "note": "For Mg as an interstitial, or on a site beside an interstitial Cu atom, at the boundary: in this narrow cell it can travel through its periodic image, by a closed row of displaced atoms or by leaving a part of itself behind, which is no lone defect's route. Such forms, and the hops whose proposed paths do so, were set aside. For Mg as an interstitial, or on a site beside an interstitial Cu atom, at the boundary: its highest hop along [001] moves 4 atoms at once, by 8.7 Å in all, in a cell only 9.1 Å wide, so its barrier may depend on that width.", "r²SCAN": -0.34, "PBEsol": -0.4, "RPBE": -0.28}, {"member": "Al"}, {"member": "Si", "r²SCAN": -1.27, "PBEsol": -1.34, "RPBE": -1.1}, {"member": "P", "r²SCAN": -0.9, "PBEsol": -1.08, "RPBE": -0.8}, {"member": "S", "r²SCAN": -0.86, "PBEsol": -0.97}, {"member": "Cl", "note": "For Cl as an interstitial, or on a site beside an interstitial Cu atom, at the boundary: in this narrow cell it can travel through its periodic image, by a closed row of displaced atoms or by leaving a part of itself behind, which is no lone defect's route. Such forms, and the hops whose proposed paths do so, were set aside. For Cl as an interstitial, or on a site beside an interstitial Cu atom, at the boundary: its highest hop along [001] moves 4 atoms at once, by 7.2 Å in all, in a cell only 9.1 Å wide, so its barrier may depend on that width.", "r²SCAN": -0.2, "PBEsol": -0.44, "RPBE": -0.16}, {"member": "Ti", "note": "For Ti as an interstitial, or on a site beside an interstitial Cu atom, at the boundary: in this narrow cell it can travel through its periodic image, by a closed row of displaced atoms or by leaving a part of itself behind, which is no lone defect's route. Such forms, and the hops whose proposed paths do so, were set aside. For Ti as an interstitial, or on a site beside an interstitial Cu atom, at the boundary: its highest hop along [001] moves 4 atoms at once, by 8.6 Å in all, in a cell only 9.1 Å wide, so its barrier may depend on that width.", "r²SCAN": -0.38, "PBEsol": -0.49, "RPBE": -0.34}, {"member": "Mn", "note": "For Mn as an interstitial, or on a site beside an interstitial Cu atom, at the boundary: its highest hop along [001] moves 5 atoms at once, by 7.5 Å in all, in a cell only 9.1 Å wide, so its barrier may depend on that width.", "r²SCAN": -0.59, "PBEsol": -0.92, "RPBE": -0.65}, {"member": "Co", "r²SCAN": -1.31, "PBEsol": -1.79, "RPBE": -1.38}, {"member": "Ni", "r²SCAN": -1.73, "PBEsol": -1.82, "RPBE": -1.49}, {"member": "Cu's own atoms", "note": "For the Cu interstitial, at the boundary: in this narrow cell it can travel through its periodic image, by a closed row of displaced atoms or by leaving a part of itself behind, which is no lone defect's route. Such forms, and the hops whose proposed paths do so, were set aside. ", "r²SCAN": -1.54, "PBEsol": -1.66, "RPBE": -1.32}, {"member": "Zn", "note": "For Zn as an interstitial, or on a site beside an interstitial Cu atom, at the boundary: in this narrow cell it can travel through its periodic image, by a closed row of displaced atoms or by leaving a part of itself behind, which is no lone defect's route. Such forms, and the hops whose proposed paths do so, were set aside. ", "r²SCAN": -1.25, "PBEsol": -1.34, "RPBE": -1.04}, {"member": "Zr", "note": "For Zr as an interstitial, or on a site beside an interstitial Cu atom, at the boundary: in this narrow cell it can travel through its periodic image, by a closed row of displaced atoms or by leaving a part of itself behind, which is no lone defect's route. Such forms, and the hops whose proposed paths do so, were set aside. For Zr as an interstitial, or on a site beside an interstitial Cu atom, at the boundary: its highest hop along [001] moves 4 atoms at once, by 8.8 Å in all, in a cell only 9.1 Å wide, so its barrier may depend on that width.", "r²SCAN": 0.14, "PBEsol": 0.05, "RPBE": 0.11}, {"member": "Ru", "note": "For Ru as an interstitial, or on a site beside an interstitial Cu atom, at the boundary: its highest hop along [001] moves 6 atoms at once, by 7.9 Å in all, in a cell only 9.1 Å wide, so its barrier may depend on that width.", "r²SCAN": -1.24, "PBEsol": -1.46, "RPBE": -1.36}, {"member": "Pd", "note": "For Pd in place of Cu, with one Cu vacancy, at the boundary: in this narrow cell it can travel through its periodic image, by a closed row of displaced atoms or by leaving a part of itself behind, which is no lone defect's route. Such forms, and the hops whose proposed paths do so, were set aside. ", "r²SCAN": -0.84, "PBEsol": -0.98, "RPBE": -0.82}, {"member": "Ag", "note": "For Ag as an interstitial, or on a site beside an interstitial Cu atom, at the boundary: its highest hop along [001] moves 4 atoms at once, by 8.5 Å in all, in a cell only 9.1 Å wide, so its barrier may depend on that width.", "r²SCAN": -0.41, "PBEsol": -0.47, "RPBE": -0.34}, {"member": "In", "note": "For In as an interstitial, or on a site beside an interstitial Cu atom, at the boundary: in this narrow cell it can travel through its periodic image, by a closed row of displaced atoms or by leaving a part of itself behind, which is no lone defect's route. Such forms, and the hops whose proposed paths do so, were set aside. For In as an interstitial, or on a site beside an interstitial Cu atom, at the boundary: its highest hop along [001] moves 4 atoms at once, by 8.7 Å in all, in a cell only 9.1 Å wide, so its barrier may depend on that width.", "r²SCAN": -0.28, "PBEsol": -0.33, "RPBE": -0.24}, {"member": "Ta", "note": "For Ta as an interstitial, or on a site beside an interstitial Cu atom, at the boundary: its highest hop along [001] moves 4 atoms at once, by 8.8 Å in all, in a cell only 9.1 Å wide, so its barrier may depend on that width.", "r²SCAN": -0.23, "PBEsol": -0.3, "RPBE": -0.35}, {"member": "Bi", "note": "For Bi as an interstitial, or on a site beside an interstitial Cu atom, at the boundary: in this narrow cell it can travel through its periodic image, by a closed row of displaced atoms or by leaving a part of itself behind, which is no lone defect's route. Such forms, and the hops whose proposed paths do so, were set aside. ", "r²SCAN": -0.04, "PBEsol": -0.1, "RPBE": -0.01}]}, {"quantity": "activation energy of that mover's dilute flux in the easiest direction less the perfect crystal's, in eV (with the segregation energy counted)", "methods_and_checks": [{"for": ["H", "C", "N", "O", "F", "Mg", "Al", "Si", "P", "S", "Cl", "Ti", "Ni", "Zn", "Zr", "Ru", "Pd", "Ag", "In", "Ta", "Bi"], "about": "r²SCAN forms and saddles in the DFT code, from a learned potential's search, with the other methods as single points on those structures, scaled to their own lattices. They're at 0 K, with one defect in a small periodic cell. Each activation energy counts from the lowest state in its own cell, so a boundary that binds the mover can have a higher one than the crystal and still carry more. H, B, C, N and O were made to travel only as interstitials. This sort missed its lab check, of activation energies in metals. Differences between guests in one metal were off by 0.41 eV, or 148% of their measured size. Differences between metals' self-diffusion were off by 0.50 eV, or 54% of their measured size. Most guests' measurements are of the triple product, which includes segregation, and were compared with the route's top over the guest in the perfect crystal. The median of three of our higher-energy boundaries stood for a polycrystal. Each was taken in its easiest direction, though a real polycrystal needs the harder ones too."}, {"for": ["Mn", "Co"], "about": "r²SCAN forms and saddles in the DFT code, from a learned potential's search, with the other methods as single points on those structures, scaled to their own lattices. They're at 0 K, with one defect in a small periodic cell. Each activation energy counts from the lowest state in its own cell, so a boundary that binds the mover can have a higher one than the crystal and still carry more. H, B, C, N and O were made to travel only as interstitials. This sort missed its lab check, of activation energies in metals. Differences between guests in one metal were off by 0.41 eV, or 148% of their measured size. Differences between metals' self-diffusion were off by 0.50 eV, or 54% of their measured size. Most guests' measurements are of the triple product, which includes segregation, and were compared with the route's top over the guest in the perfect crystal. The median of three of our higher-energy boundaries stood for a polycrystal. Each was taken in its easiest direction, though a real polycrystal needs the harder ones too."}], "members": [{"member": "H", "r²SCAN": -0.47, "PBEsol": -0.47, "RPBE": -0.38}, {"member": "C", "r²SCAN": -1.46, "PBEsol": -1.46, "RPBE": -1.18}, {"member": "N", "r²SCAN": -1.54, "PBEsol": -1.51, "RPBE": -1.22}, {"member": "O", "r²SCAN": -1.48, "PBEsol": -1.47, "RPBE": -1.24}, {"member": "F", "r²SCAN": -1.86, "PBEsol": -1.88, "RPBE": -1.64}, {"member": "Mg", "note": "For Mg as an interstitial, or on a site beside an interstitial Cu atom, at the boundary: in this narrow cell it can travel through its periodic image, by a closed row of displaced atoms or by leaving a part of itself behind, which is no lone defect's route. Such forms, and the hops whose proposed paths do so, were set aside. For Mg as an interstitial, or on a site beside an interstitial Cu atom, at the boundary: its highest hop along [001] moves 4 atoms at once, by 8.7 Å in all, in a cell only 9.1 Å wide, so its barrier may depend on that width.", "r²SCAN": -1.33, "PBEsol": -1.43, "RPBE": -1.12}, {"member": "Al", "r²SCAN": -1.31, "PBEsol": -1.44, "RPBE": -1.16}, {"member": "Si", "r²SCAN": -1.6, "PBEsol": -1.67, "RPBE": -1.4}, {"member": "P", "r²SCAN": -1.69, "PBEsol": -1.8, "RPBE": -1.48}, {"member": "S", "r²SCAN": -1.9, "PBEsol": -1.91, "RPBE": -1.64}, {"member": "Cl", "note": "For Cl as an interstitial, or on a site beside an interstitial Cu atom, at the boundary: in this narrow cell it can travel through its periodic image, by a closed row of displaced atoms or by leaving a part of itself behind, which is no lone defect's route. Such forms, and the hops whose proposed paths do so, were set aside. For Cl as an interstitial, or on a site beside an interstitial Cu atom, at the boundary: its highest hop along [001] moves 4 atoms at once, by 7.2 Å in all, in a cell only 9.1 Å wide, so its barrier may depend on that width.", "r²SCAN": -1.82, "PBEsol": -1.79, "RPBE": -1.55}, {"member": "Ti", "note": "For Ti as an interstitial, or on a site beside an interstitial Cu atom, at the boundary: in this narrow cell it can travel through its periodic image, by a closed row of displaced atoms or by leaving a part of itself behind, which is no lone defect's route. Such forms, and the hops whose proposed paths do so, were set aside. For Ti as an interstitial, or on a site beside an interstitial Cu atom, at the boundary: its highest hop along [001] moves 4 atoms at once, by 8.6 Å in all, in a cell only 9.1 Å wide, so its barrier may depend on that width.", "r²SCAN": -1.22, "PBEsol": -1.29, "RPBE": -0.97}, {"member": "Mn", "note": "For Mn as an interstitial, or on a site beside an interstitial Cu atom, at the boundary: its highest hop along [001] moves 5 atoms at once, by 7.5 Å in all, in a cell only 9.1 Å wide, so its barrier may depend on that width.", "r²SCAN": -1.17, "PBEsol": -1.31, "RPBE": -1.03}, {"member": "Co", "r²SCAN": -1.43, "PBEsol": -1.8, "RPBE": -1.38}, {"member": "Ni", "r²SCAN": -1.73, "PBEsol": -1.82, "RPBE": -1.49}, {"member": "Zn", "note": "For Zn as an interstitial, or on a site beside an interstitial Cu atom, at the boundary: in this narrow cell it can travel through its periodic image, by a closed row of displaced atoms or by leaving a part of itself behind, which is no lone defect's route. Such forms, and the hops whose proposed paths do so, were set aside. ", "r²SCAN": -1.44, "PBEsol": -1.55, "RPBE": -1.22}, {"member": "Zr", "note": "For Zr as an interstitial, or on a site beside an interstitial Cu atom, at the boundary: in this narrow cell it can travel through its periodic image, by a closed row of displaced atoms or by leaving a part of itself behind, which is no lone defect's route. Such forms, and the hops whose proposed paths do so, were set aside. For Zr as an interstitial, or on a site beside an interstitial Cu atom, at the boundary: its highest hop along [001] moves 4 atoms at once, by 8.8 Å in all, in a cell only 9.1 Å wide, so its barrier may depend on that width.", "r²SCAN": -1.66, "PBEsol": -1.72, "RPBE": -1.33}, {"member": "Ru", "note": "For Ru as an interstitial, or on a site beside an interstitial Cu atom, at the boundary: its highest hop along [001] moves 6 atoms at once, by 7.9 Å in all, in a cell only 9.1 Å wide, so its barrier may depend on that width.", "r²SCAN": -1.53, "PBEsol": -1.67, "RPBE": -1.39}, {"member": "Pd", "note": "For Pd in place of Cu, with one Cu vacancy, at the boundary: in this narrow cell it can travel through its periodic image, by a closed row of displaced atoms or by leaving a part of itself behind, which is no lone defect's route. Such forms, and the hops whose proposed paths do so, were set aside. ", "r²SCAN": -1.35, "PBEsol": -1.47, "RPBE": -1.19}, {"member": "Ag", "note": "For Ag as an interstitial, or on a site beside an interstitial Cu atom, at the boundary: its highest hop along [001] moves 4 atoms at once, by 8.5 Å in all, in a cell only 9.1 Å wide, so its barrier may depend on that width.", "r²SCAN": -1.28, "PBEsol": -1.31, "RPBE": -1.07}, {"member": "In", "note": "For In as an interstitial, or on a site beside an interstitial Cu atom, at the boundary: in this narrow cell it can travel through its periodic image, by a closed row of displaced atoms or by leaving a part of itself behind, which is no lone defect's route. Such forms, and the hops whose proposed paths do so, were set aside. For In as an interstitial, or on a site beside an interstitial Cu atom, at the boundary: its highest hop along [001] moves 4 atoms at once, by 8.7 Å in all, in a cell only 9.1 Å wide, so its barrier may depend on that width.", "r²SCAN": -1.41, "PBEsol": -1.48, "RPBE": -1.2}, {"member": "Ta", "note": "For Ta as an interstitial, or on a site beside an interstitial Cu atom, at the boundary: its highest hop along [001] moves 4 atoms at once, by 8.8 Å in all, in a cell only 9.1 Å wide, so its barrier may depend on that width.", "r²SCAN": -1.32, "PBEsol": -1.39, "RPBE": -1.14}, {"member": "Bi", "note": "For Bi as an interstitial, or on a site beside an interstitial Cu atom, at the boundary: in this narrow cell it can travel through its periodic image, by a closed row of displaced atoms or by leaving a part of itself behind, which is no lone defect's route. Such forms, and the hops whose proposed paths do so, were set aside. ", "r²SCAN": -1.78, "PBEsol": -1.88, "RPBE": -1.54}], "agreement": {"margin": 0.05, "PBEsol against r²SCAN": {"on_each_member's_sign": {"agree": 23, "disagree": 0}, "on_each_pair's_order": {"agree": 195, "disagree": 4, "too_close_to_tell": 54}, "mean_difference": -0.0757, "mean_absolute_difference_as_percent_of_the_mean_size": 5.6, "mean_absolute_difference_in_changes_between_members_as_percent_of_their_mean_size": 26.7}, "RPBE against r²SCAN": {"on_each_member's_sign": {"agree": 23, "disagree": 0}, "on_each_pair's_order": {"agree": 205, "disagree": 3, "too_close_to_tell": 45}, "mean_difference": 0.21, "mean_absolute_difference_as_percent_of_the_mean_size": 14.3, "mean_absolute_difference_in_changes_between_members_as_percent_of_their_mean_size": 23.6}}}]}